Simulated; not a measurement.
{"material": "P-3m1 SrMg₂N₂(0001) on I4₁22 CdAs₂(100)", "family": "junctions of semiconductors and insulators", "design": {"substrate": "CdAs2", "film": "SrMg2N2", "fit": 1}, "method": "One abrupt interface between two stoichiometric slabs in vacuum, at 0 K, with the film strained to the substrate. Indices are on the axes of each space group's standard setting. Each crystal was relaxed beforehand in r²SCAN+rVV10 in VASP. The learned potential PET-MAD ranked its faces and endings, and with D3 chose the arrangement, and but for magnetic metals and some other magnets set the film's thinning and inner displacements and each slab's far face, which DFT holds as they are. r²SCAN+rVV10 in our DFT code (PAW, 480 eV, dipole correction) relaxed up to 6 Å on each side of the interface, and the same atoms of each slab alone, for up to three pairs of endings. The values are those of the pair with the highest work of separation less the cost of its two cuts, which is the potential's less what the bare slabs gain in DFT. Band edges are those of the unstrained bulk crystals in HSE06, plus any spin–orbit shift from r²SCAN in VASP, lined up by the atoms' potentials in each slab's middle, and followed to the interface along any field there.", "check_against_measurements": {"summary": "The valence offsets were compared with published measurements on 103 pairs, whatever face was measured, and the conduction offsets on 40, many of them derived from measured gaps. They were 0.91 and 0.93 eV off (root mean square). Half of the valence offsets were within 0.38 eV, but 19 missed by over 1 eV, and the worst by 3.9 eV. Sorted afterwards, those with a face that is said to be made neutral by a partly filled plane, or with a warning of a field, did no better than predicting no change, and those with a gap of over 6 eV were about 1.2 eV off. The work and the dipole are unchecked. About a fifth of the library was added after this comparison: most of its magnets, ordered alloys and semimetals, every crystal of over 24 atoms, and those with Pr, Nd or a noble gas.", "properties": {"valence offset": {"bar": "missed, with a mean error in a change of 0.92 eV, against a bar of 0.35 and 1.76 for predicting no change", "least_change_taken_as_resolved": "0.95 eV"}, "conduction offset": {"bar": "missed, with a mean error in a change of 0.70 eV, against a bar of 0.35 and 1.42 for predicting no change", "least_change_taken_as_resolved": "0.95 eV"}}}, "known_limit": "Our DFT code often warns that a k-mesh, which is shifted off Γ, lacks the crystal's symmetry. For 107 bulk crystals with that warning, the HSE06 gaps were within 0.1 eV of VASP's. Its effect on the slabs is untested.", "warnings": ["Nothing tests how far the two crystals would react in time, or whether this interface could be grown. Other faces, endings or oxygen contents can give very different values."], "caution": "Some of these results are doubtful; see the notes after them.", "substrate": {"formula": "CdAs2", "space_group": "I4_122", "lattice_lengths_A": [7.997, 7.997, 4.701], "face": "(100)", "cells_in_the_ending": 1, "outer_planes_before_relaxing": "Cd, As at 0.5 Å, As₂ at 2.0 Å (the cut goes through a plane of Cd₂, and leaves it partly filled, with Cd)", "on_the_relaxed_bare_face": "each element's outermost atom lies at a depth of 0.0 Å for Cd and 0.1 Å for As", "hse06_gap_eV": 0.91, "r2scan_rvv10_gap_without_spin_orbit_coupling_eV": 0.6, "spin_orbit_coupling_included": true, "bare_ionisation_energy_eV": 4.49, "bare_electron_affinity_eV": 3.58}, "film": {"formula": "SrMg2N2", "space_group": "P-3m1", "lattice_lengths_A": [3.603, 3.603, 6.334], "face": "(0001)", "cells_in_the_ending": 1, "outer_planes_before_relaxing": "Mg, N at 0.6 Å, Sr at 2.3 Å", "on_the_relaxed_bare_face": "each element's outermost atom lies at a depth of 0.0 Å for Mg, 0.6 Å for N and 2.4 Å for Sr", "note": "The lattice lengths are the unstrained crystal's, and the bare levels the strained film's.", "hse06_gap_eV": 2.95, "r2scan_rvv10_gap_without_spin_orbit_coupling_eV": 2.42, "spin_orbit_coupling_included": true, "bare_ionisation_energy_eV": 3.76, "bare_electron_affinity_eV": 0.81}, "fit": "7 cells of SrMg₂N₂(0001) on 2 of CdAs₂(100), with [1-540] along [01-1], in 75.2 Å² and 177 atoms; the film is strained by −1.4% and −3.1% in the plane and +1.4% along its normal", "values": {"valence_offset_eV": -0.64, "conduction_offset_eV": 1.39, "work_of_separation_J_per_m2": 0.76, "shortest_distance_across_A": 2.19, "interface_dipole_eV": -1.38, "alignment": "straddling (type I), with the lower conduction edge in CdAs₂ and the higher valence edge in CdAs₂"}, "standard_errors": {}, "definitions": {"valence_offset_eV": "The film's valence edge less the substrate's.", "conduction_offset_eV": "The film's conduction edge less the substrate's.", "work_of_separation_J_per_m2": "The energy to part the interface into two relaxed slabs, with the film still strained.", "shortest_distance_across_A": "The shortest distance between an atom of the substrate and one of the film.", "interface_dipole_eV": "How far joining raises the film's levels against the substrate's, from where a common vacuum level puts them."}, "search": ["the learned potential PET-MAD, with D3's dispersion, relaxed 32 placings, and has a work of separation of 0.89 J/m² for this one", "CdAs₂ ends, before relaxing and in one cell of its face, in Cd, As at 0.5 Å, As₂ at 2.0 Å (the cut goes through a plane of Cd₂, and leaves it partly filled, with Cd)", "SrMg₂N₂ ends, before relaxing and in one cell of its face, in Mg, N at 0.6 Å, Sr at 2.3 Å"], "other_endings": [], "bonding": "shortest distance across 2.19 Å (N–Cd, the film's atom first); contacts within 1.17 times their covalent radii and 0.7 Å of both atoms' shortest: N–Cd 2.7 per nm² at 2.19–2.33 Å, Mg–As 4.0 per nm² at 2.60–2.83 Å, Mg–Cd 4.0 per nm² at 2.75–2.83 Å", "structure": {"cell_A": [[4.701, 7.997, 0.0], [-4.701, 7.997, 0.0], [0.0, 0.0, 56.0]], "symbols": "Cd As As As As Cd Cd As As As As Cd Cd As As As As Cd Cd As As As As Cd Cd As As As As Cd Cd As As As As Cd Cd As As As As Cd Cd As As As As Cd Cd As As As As Cd Cd As As As As Cd Cd As As As As Cd Cd As As As As Cd Mg N Sr N Mg Mg N Sr N Mg Mg N Sr N Mg Mg N Sr N Mg Mg N Sr N Mg Mg N Sr N Mg Mg N Sr N Mg Mg N Sr N Mg Mg N Sr N Mg Mg N Sr N Mg Mg N Sr N Mg Mg N Sr N Mg Mg N Sr N Mg Mg N Sr N Mg Mg N Sr N Mg Mg N Sr N Mg Mg N Sr N Mg Mg N Sr N Mg Mg N Sr N Mg Mg N Sr N Mg Mg N Sr N Mg", "substrate_atoms": 72, "positions_from_the_learned_potential_A": [[0.08, 8.5, 6.51], [-2.71, 10.2, 6.6], [0.59, 3.61, 8.04], [-1.85, 8.55, 8.21], [-0.54, 10.09, 9.61], [2.3, 4.06, 10.03], [-3.61, 8.09, 10.29], [-0.59, 13.99, 10.65], [2.94, 7.51, 12.15], [0.59, 4.48, 12.15], [1.76, 6.0, 13.67], [-0.0, 8.0, 14.15], [-1.18, 12.0, 14.15], [-2.94, 10.0, 14.63], [0.59, 3.51, 16.15], [-1.76, 8.48, 16.15], [-0.59, 10.0, 17.66], [2.35, 4.0, 18.15], [-3.53, 8.0, 18.15], [-0.59, 13.99, 18.63], [2.94, 7.51, 20.15], [0.59, 4.48, 20.15], [1.76, 6.0, 21.66], [-0.0, 8.0, 22.15], [-1.18, 12.0, 22.15], [-2.94, 10.0, 22.63], [0.59, 3.51, 24.15], [-1.76, 8.48, 24.15], [-0.59, 10.0, 25.64], [-2.21, 12.15, 25.96], [-3.44, 8.06, 26.32], [-0.52, 14.07, 26.77], [2.91, 7.66, 28.18], [0.64, 4.55, 27.89], [1.47, 6.22, 29.44], [-1.52, 12.17, 29.87], [0.08, 0.51, 6.51], [1.99, 10.2, 6.6], [0.59, 11.6, 8.04], [2.85, 8.55, 8.21], [-0.54, 2.1, 9.61], [2.3, 12.06, 10.03], [1.09, 8.09, 10.29], [-0.59, 5.99, 10.65], [-1.76, 7.51, 12.15], [0.59, 12.48, 12.15], [-2.94, 6.0, 13.67], [4.7, 8.0, 14.15], [-1.18, 4.0, 14.15], [1.76, 10.0, 14.63], [0.59, 11.51, 16.15], [2.94, 8.48, 16.15], [-0.59, 2.0, 17.66], [2.35, 12.0, 18.15], [1.18, 8.0, 18.15], [-0.59, 6.0, 18.63], [-1.76, 7.51, 20.15], [0.59, 12.48, 20.15], [-2.94, 6.0, 21.66], [4.7, 8.0, 22.15], [-1.18, 4.0, 22.15], [1.76, 10.0, 22.63], [0.59, 11.51, 24.15], [2.94, 8.48, 24.15], [-0.57, 1.99, 25.65], [-2.36, 4.01, 26.1], [1.19, 8.02, 26.19], [-0.74, 6.1, 26.59], [-1.72, 7.52, 28.33], [0.59, 12.42, 28.21], [-2.71, 5.78, 29.66], [-0.69, 3.13, 29.61], [-0.63, 2.49, 49.49], [-3.32, 10.1, 48.88], [0.72, 4.01, 47.1], [-0.62, 2.48, 45.29], [-3.32, 10.1, 44.73], [-0.62, 2.48, 43.04], [-3.32, 10.1, 42.48], [0.72, 4.01, 40.68], [-0.62, 2.48, 38.88], [-3.32, 10.1, 38.31], [-0.61, 2.47, 36.63], [-3.31, 10.11, 36.03], [0.72, 4.03, 34.29], [-0.64, 2.51, 31.71], [-3.24, 10.0, 31.67], [-2.65, 8.2, 49.49], [-0.64, 7.82, 48.88], [-1.3, 9.73, 47.1], [-2.64, 8.19, 45.29], [-0.63, 7.82, 44.73], [-2.63, 8.19, 43.04], [-0.63, 7.82, 42.48], [-1.3, 9.72, 40.68], [-2.64, 8.19, 38.88], [-0.63, 7.82, 38.31], [-2.63, 8.2, 36.63], [-0.63, 7.83, 36.09], [-1.27, 9.69, 34.21], [-2.64, 8.22, 32.56], [-0.6, 7.77, 31.8], [3.4, 7.06, 49.49], [0.71, 14.67, 48.88], [0.04, 0.59, 47.1], [3.41, 7.05, 45.29], [0.71, 14.67, 44.73], [3.41, 7.05, 43.04], [0.71, 14.67, 42.48], [0.04, 0.58, 40.68], [3.41, 7.05, 38.88], [0.71, 14.67, 38.31], [3.4, 7.04, 36.62], [0.7, 14.68, 36.07], [0.07, 0.52, 34.26], [3.41, 7.07, 32.61], [0.73, 14.66, 31.83], [1.38, 12.77, 49.49], [-1.31, 4.39, 48.88], [-1.97, 6.3, 47.1], [1.39, 12.76, 45.29], [-1.3, 4.39, 44.73], [1.39, 12.76, 43.04], [-1.3, 4.39, 42.48], [-1.97, 6.29, 40.68], [1.39, 12.76, 38.88], [-1.3, 4.39, 38.31], [1.39, 12.76, 36.6], [-1.28, 4.37, 36.06], [-1.97, 6.31, 34.29], [1.39, 12.72, 32.75], [-1.41, 4.59, 31.85], [-1.98, 11.63, 49.49], [0.04, 11.25, 48.88], [-0.63, 13.15, 47.1], [-1.97, 11.62, 45.29], [0.04, 11.25, 44.73], [-1.96, 11.62, 43.04], [0.04, 11.24, 42.48], [-0.63, 13.15, 40.68], [-1.97, 11.62, 38.88], [0.04, 11.25, 38.31], [-1.95, 11.61, 36.61], [0.06, 11.23, 36.05], [-0.61, 13.14, 34.22], [-1.88, 11.6, 32.11], [0.25, 11.18, 31.87], [0.71, 9.34, 49.49], [2.72, 8.96, 48.88], [2.06, 10.87, 47.1], [0.72, 9.34, 45.29], [2.72, 8.96, 44.73], [0.72, 9.33, 43.04], [2.73, 8.96, 42.48], [2.06, 10.86, 40.68], [0.72, 9.34, 38.88], [2.72, 8.96, 38.31], [0.72, 9.33, 36.64], [2.74, 8.96, 36.08], [2.07, 10.83, 34.3], [0.77, 9.29, 32.49], [2.7, 8.84, 31.7], [0.04, 5.91, 49.49], [2.05, 5.54, 48.88], [1.39, 7.44, 47.1], [0.05, 5.91, 45.29], [2.05, 5.53, 44.73], [0.05, 5.91, 43.04], [2.06, 5.53, 42.48], [1.39, 7.43, 40.68], [0.05, 5.91, 38.88], [2.05, 5.53, 38.31], [0.05, 5.91, 36.62], [2.04, 5.5, 36.05], [1.39, 7.46, 34.28], [0.02, 5.9, 32.71], [1.98, 5.64, 31.91]], "relaxed_positions_A": [[0.08, 8.5, 6.51], [-2.71, 10.2, 6.6], [0.59, 3.61, 8.04], [-1.85, 8.55, 8.21], [-0.54, 10.09, 9.61], [2.3, 4.06, 10.03], [-3.61, 8.09, 10.29], [-0.59, 13.99, 10.65], [2.94, 7.51, 12.15], [0.59, 4.48, 12.15], [1.76, 6.0, 13.67], [0.0, 8.0, 14.15], [-1.18, 12.0, 14.15], [-2.94, 10.0, 14.63], [0.59, 3.51, 16.15], [-1.76, 8.48, 16.15], [-0.59, 10.0, 17.66], [2.35, 4.0, 18.15], [-3.53, 8.0, 18.15], [-0.59, 13.99, 18.63], [2.94, 7.51, 20.15], [0.59, 4.48, 20.15], [1.76, 6.0, 21.66], [0.0, 8.0, 22.15], [-1.18, 12.0, 22.15], [-2.94, 10.0, 22.63], [0.59, 3.51, 24.15], [-1.76, 8.48, 24.15], [-0.59, 9.99, 25.66], [-2.22, 12.14, 25.95], [-3.42, 8.05, 26.31], [-0.53, 14.07, 26.74], [2.93, 7.65, 28.18], [0.66, 4.55, 27.89], [1.47, 6.23, 29.43], [-1.48, 12.22, 29.89], [0.08, 0.51, 6.51], [1.99, 10.2, 6.6], [0.59, 11.6, 8.04], [2.85, 8.55, 8.21], [-0.54, 2.1, 9.61], [2.3, 12.06, 10.03], [1.09, 8.09, 10.29], [-0.59, 5.99, 10.65], [-1.76, 7.51, 12.15], [0.59, 12.48, 12.15], [-2.94, 6.0, 13.67], [4.7, 8.0, 14.15], [-1.18, 4.0, 14.15], [1.76, 10.0, 14.63], [0.59, 11.51, 16.15], [2.94, 8.48, 16.15], [-0.59, 2.0, 17.66], [2.35, 12.0, 18.15], [1.18, 8.0, 18.15], [-0.59, 6.0, 18.63], [-1.76, 7.51, 20.15], [0.59, 12.48, 20.15], [-2.94, 6.0, 21.66], [4.7, 8.0, 22.15], [-1.18, 4.0, 22.15], [1.76, 10.0, 22.63], [0.59, 11.51, 24.15], [2.94, 8.48, 24.15], [-0.57, 1.99, 25.67], [-2.36, 4.01, 26.07], [1.19, 8.03, 26.2], [-0.72, 6.08, 26.54], [-1.71, 7.47, 28.3], [0.57, 12.4, 28.18], [-2.74, 5.76, 29.65], [-0.64, 3.15, 29.64], [-0.63, 2.49, 49.5], [-3.32, 10.1, 48.9], [0.72, 4.01, 47.12], [-0.62, 2.48, 45.3], [-3.32, 10.1, 44.75], [-0.62, 2.48, 43.06], [-3.32, 10.1, 42.49], [0.72, 4.01, 40.69], [-0.62, 2.48, 38.89], [-3.32, 10.1, 38.32], [-0.61, 2.47, 36.64], [-3.31, 10.11, 36.04], [0.71, 4.04, 34.3], [-0.63, 2.51, 31.74], [-3.23, 10.0, 31.68], [-2.65, 8.2, 49.5], [-0.63, 7.82, 48.9], [-1.3, 9.73, 47.12], [-2.64, 8.19, 45.3], [-0.63, 7.82, 44.75], [-2.63, 8.19, 43.06], [-0.63, 7.82, 42.49], [-1.3, 9.72, 40.69], [-2.64, 8.19, 38.89], [-0.63, 7.82, 38.32], [-2.63, 8.2, 36.63], [-0.63, 7.83, 36.1], [-1.27, 9.69, 34.22], [-2.63, 8.22, 32.57], [-0.6, 7.78, 31.82], [3.4, 7.06, 49.5], [0.71, 14.67, 48.9], [0.05, 0.59, 47.12], [3.41, 7.05, 45.3], [0.71, 14.67, 44.75], [3.41, 7.05, 43.06], [0.71, 14.67, 42.49], [0.05, 0.58, 40.69], [3.41, 7.05, 38.89], [0.71, 14.67, 38.32], [3.4, 7.04, 36.63], [0.7, 14.68, 36.07], [0.07, 0.52, 34.27], [3.41, 7.07, 32.62], [0.72, 14.67, 31.83], [1.38, 12.77, 49.5], [-1.31, 4.39, 48.9], [-1.97, 6.3, 47.12], [1.39, 12.76, 45.3], [-1.3, 4.39, 44.75], [1.4, 12.76, 43.06], [-1.3, 4.39, 42.49], [-1.97, 6.29, 40.69], [1.39, 12.76, 38.89], [-1.3, 4.39, 38.32], [1.39, 12.77, 36.62], [-1.28, 4.37, 36.06], [-1.98, 6.31, 34.3], [1.39, 12.73, 32.75], [-1.41, 4.6, 31.86], [-1.97, 11.63, 49.5], [0.04, 11.25, 48.9], [-0.63, 13.15, 47.12], [-1.97, 11.62, 45.3], [0.04, 11.25, 44.75], [-1.96, 11.62, 43.06], [0.04, 11.24, 42.49], [-0.63, 13.15, 40.69], [-1.97, 11.62, 38.89], [0.04, 11.25, 38.32], [-1.95, 11.61, 36.62], [0.06, 11.24, 36.06], [-0.62, 13.14, 34.22], [-1.87, 11.61, 32.11], [0.26, 11.18, 31.88], [0.71, 9.34, 49.5], [2.72, 8.96, 48.9], [2.06, 10.87, 47.12], [0.72, 9.34, 45.3], [2.73, 8.96, 44.75], [0.72, 9.33, 43.06], [2.73, 8.96, 42.49], [2.06, 10.86, 40.69], [0.72, 9.34, 38.89], [2.73, 8.96, 38.32], [0.72, 9.33, 36.65], [2.74, 8.96, 36.09], [2.06, 10.84, 34.31], [0.77, 9.29, 32.51], [2.7, 8.84, 31.71], [0.04, 5.91, 49.5], [2.05, 5.54, 48.9], [1.39, 7.44, 47.12], [0.05, 5.91, 45.3], [2.05, 5.53, 44.75], [0.05, 5.91, 43.06], [2.06, 5.53, 42.49], [1.39, 7.43, 40.69], [0.05, 5.91, 38.89], [2.05, 5.53, 38.32], [0.05, 5.92, 36.63], [2.04, 5.51, 36.05], [1.39, 7.47, 34.28], [0.02, 5.9, 32.71], [1.97, 5.65, 31.92]], "largest_force_eV_per_A": 0.03}, "notes_on_the_results": {"warnings": ["CdAs₂'s bare levels, and so the dipole, are those of its partly filled plane, and may be far from a real surface's. So may the line-up, where the crystals hardly bond."]}, "run_times": ["structure search with the learned potential PET-MAD and D3 (177 atoms): 267 s on 16 vCPUs (AMD EPYC).", "r²SCAN+rVV10 potentials and edges of a bulk crystal in our DFT code, 2 runs (5 to 6 atoms): 6 to 7 s each on 16 vCPUs (AMD EPYC).", "HSE06 band edges of a bulk crystal in our DFT code, 2 runs (5 to 6 atoms): 9 to 24 s each on 16 vCPUs (AMD EPYC, Intel Xeon).", "r²SCAN+rVV10 relaxation of a slab in our DFT code, 3 runs (72 to 177 atoms): 80 to 547 s each on 16 vCPUs (AMD EPYC, Intel Xeon).", "r²SCAN+rVV10 single point of a slab in our DFT code, 3 runs (72 to 177 atoms): 119 to 916 s each on 16 vCPUs (AMD EPYC)."]}